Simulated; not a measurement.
{"material": "Fm-3m CaTe(100) on F-43m ScNiSb(110)", "family": "junctions of semiconductors and insulators", "design": {"substrate": "ScNiSb", "film": "CaTe", "fit": 1}, "method": "One abrupt interface between two stoichiometric slabs in vacuum, at 0 K, with the film strained to the substrate. Indices are on the axes of each space group's standard setting. Each crystal was relaxed beforehand in r²SCAN+rVV10 in VASP. The learned potential PET-MAD ranked its faces and endings, and with D3 chose the arrangement, and but for magnetic metals and some other magnets set the film's thinning and inner displacements and each slab's far face, which DFT holds as they are. r²SCAN+rVV10 in our DFT code (PAW, 480 eV, dipole correction) relaxed up to 6 Å on each side of the interface, and the same atoms of each slab alone, for up to three pairs of endings. The values are those of the pair with the highest work of separation less the cost of its two cuts, which is the potential's less what the bare slabs gain in DFT. Band edges are those of the unstrained bulk crystals in HSE06, plus any spin–orbit shift from r²SCAN in VASP, lined up by the atoms' potentials in each slab's middle, and followed to the interface along any field there.", "check_against_measurements": {"summary": "The valence offsets were compared with published measurements on 103 pairs, whatever face was measured, and the conduction offsets on 40, many of them derived from measured gaps. They were 0.91 and 0.93 eV off (root mean square). Half of the valence offsets were within 0.38 eV, but 19 missed by over 1 eV, and the worst by 3.9 eV. Sorted afterwards, those with a face that is said to be made neutral by a partly filled plane, or with a warning of a field, did no better than predicting no change, and those with a gap of over 6 eV were about 1.2 eV off. The work and the dipole are unchecked. About a fifth of the library was added after this comparison: most of its magnets, ordered alloys and semimetals, every crystal of over 24 atoms, and those with Pr, Nd or a noble gas.", "properties": {"valence offset": {"bar": "missed, with a mean error in a change of 0.92 eV, against a bar of 0.35 and 1.76 for predicting no change", "least_change_taken_as_resolved": "0.95 eV"}, "conduction offset": {"bar": "missed, with a mean error in a change of 0.70 eV, against a bar of 0.35 and 1.42 for predicting no change", "least_change_taken_as_resolved": "0.95 eV"}}}, "known_limit": "Our DFT code often warns that a k-mesh, which is shifted off Γ, lacks the crystal's symmetry. For 107 bulk crystals with that warning, the HSE06 gaps were within 0.1 eV of VASP's. Its effect on the slabs is untested.", "warnings": ["Nothing tests how far the two crystals would react in time, or whether this interface could be grown. Other faces, endings or oxygen contents can give very different values."], "caution": "Some of these results are doubtful; see the notes after them.", "substrate": {"formula": "ScNiSb", "space_group": "F-43m", "lattice_lengths_A": [6.066, 6.066, 6.066], "face": "(110)", "cells_in_the_ending": 1, "outer_planes_before_relaxing": "ScNiSb, ScNiSb at 2.1 Å", "on_the_relaxed_bare_face": "each element's outermost atom lies at a depth of 0.0 Å for Sb, 0.2 Å for Sc and 0.3 Å for Ni", "hse06_gap_eV": 0.36, "r2scan_rvv10_gap_without_spin_orbit_coupling_eV": 0.35, "spin_orbit_coupling_included": true, "bare_ionisation_energy_eV": 4.03, "bare_electron_affinity_eV": 3.67}, "film": {"formula": "CaTe", "space_group": "Fm-3m", "lattice_lengths_A": [6.36, 6.36, 6.36], "face": "(100)", "cells_in_the_ending": 1, "outer_planes_before_relaxing": "CaTe, CaTe at 3.2 Å", "on_the_relaxed_bare_face": "each element's outermost atom lies at a depth of 0.0 Å for Te and 0.2 Å for Ca", "note": "The lattice lengths are the unstrained crystal's, and the bare levels the strained film's.", "hse06_gap_eV": 2.02, "r2scan_rvv10_gap_without_spin_orbit_coupling_eV": 1.9, "spin_orbit_coupling_included": true, "bare_ionisation_energy_eV": 4.63, "bare_electron_affinity_eV": 2.6}, "fit": "4 cells of CaTe(100) on 3 of ScNiSb(110), with [001] along [001], in 78.1 Å² and 147 atoms; the film is strained by +1.2% and −4.6% in the plane and +0.8% along its normal", "values": {"valence_offset_eV": -1.35, "conduction_offset_eV": 0.32, "work_of_separation_J_per_m2": 0.81, "shortest_distance_across_A": 2.73, "interface_dipole_eV": -0.75, "alignment": "straddling (type I), with the lower conduction edge in ScNiSb and the higher valence edge in ScNiSb"}, "standard_errors": {}, "definitions": {"valence_offset_eV": "The film's valence edge less the substrate's.", "conduction_offset_eV": "The film's conduction edge less the substrate's.", "work_of_separation_J_per_m2": "The energy to part the interface into two relaxed slabs, with the film still strained.", "shortest_distance_across_A": "The shortest distance between an atom of the substrate and one of the film.", "interface_dipole_eV": "How far joining raises the film's levels against the substrate's, from where a common vacuum level puts them."}, "search": ["the learned potential PET-MAD, with D3's dispersion, relaxed 32 placings, and has a work of separation of 0.89 J/m² for this one", "ScNiSb ends, before relaxing and in one cell of its face, in ScNiSb, ScNiSb at 2.1 Å", "CaTe ends, before relaxing and in one cell of its face, in CaTe, CaTe at 3.2 Å"], "other_endings": [], "bonding": "shortest distance across 2.73 Å (Te–Ni, the film's atom first); contacts within 1.17 times their covalent radii and 0.7 Å of both atoms' shortest: Te–Ni 2.6 per nm² at 2.73 Å, Ca–Ni 1.3 per nm² at 2.86 Å, Te–Sc 6.4 per nm² at 3.08–3.59 Å, Ca–Sb 3.8 per nm² at 3.19–3.26 Å, Ca–Sc 3.8 per nm² at 3.43–3.57 Å", "structure": {"cell_A": [[0.0, 6.066, 0.0], [-12.867, 0.0, 0.0], [0.0, 0.0, 53.76]], "symbols": "Sc Ni Sb Sc Ni Sb Sc Ni Sb Sc Ni Sb Sc Ni Sb Sc Ni Sb Sc Ni Sb Sc Ni Sb Sc Ni Sb Sc Ni Sb Sc Ni Sb Sc Ni Sb Sc Ni Sb Sc Ni Sb Sc Ni Sb Sc Ni Sb Sc Ni Sb Sc Ni Sb Sc Ni Sb Sc Ni Sb Sc Ni Sb Sc Ni Sb Sc Ni Sb Sc Ni Sb Sc Ni Sb Sc Ni Sb Sc Ni Sb Sc Ni Sb Sc Ni Sb Sc Ni Sb Sc Ni Sb Sc Ni Sb Sc Ni Sb Ca Te Ca Te Ca Te Ca Te Ca Te Ca Te Ca Te Ca Te Ca Te Ca Te Ca Te Ca Te Ca Te Ca Te Ca Te Ca Te Ca Te Ca Te Ca Te Ca Te Ca Te Ca Te Ca Te Ca Te", "substrate_atoms": 99, "positions_from_the_learned_potential_A": [[-8.58, 6.03, 6.92], [-6.43, 4.45, 7.02], [-8.58, 3.01, 6.71], [-6.43, 3.03, 8.97], [-8.58, 1.51, 9.01], [-6.43, 0.01, 9.0], [-8.58, 0.0, 11.13], [-6.43, 4.55, 11.13], [-8.58, 3.03, 11.13], [-6.43, 3.03, 13.26], [-8.58, 1.52, 13.26], [-6.43, 0.0, 13.26], [-8.58, 6.07, 15.4], [-6.43, 4.55, 15.4], [-8.58, 3.03, 15.4], [-6.43, 3.03, 17.55], [-8.58, 1.52, 17.55], [-6.43, 0.0, 17.55], [-8.58, 0.0, 19.69], [-6.43, 4.55, 19.69], [-8.58, 3.03, 19.69], [-6.43, 3.03, 21.84], [-8.58, 1.52, 21.84], [-6.43, 0.0, 21.84], [-8.58, 0.01, 24.02], [-6.44, 4.56, 23.99], [-8.58, 3.04, 23.96], [-6.42, 3.07, 26.12], [-8.58, 1.53, 26.09], [-6.39, 0.03, 26.19], [-8.58, 0.22, 28.29], [-6.38, 4.62, 28.32], [-8.58, 3.28, 28.1], [-4.29, 6.03, 6.92], [-2.14, 4.45, 7.02], [-4.29, 3.01, 6.71], [-2.14, 3.03, 8.97], [-4.29, 1.51, 9.01], [-2.15, 0.01, 9.0], [-4.29, 0.0, 11.13], [-2.15, 4.55, 11.13], [-4.29, 3.03, 11.13], [-2.14, 3.03, 13.26], [-4.29, 1.52, 13.26], [-2.14, 0.0, 13.26], [-4.29, 6.07, 15.4], [-2.14, 4.55, 15.4], [-4.29, 3.03, 15.4], [-2.14, 3.03, 17.55], [-4.29, 1.52, 17.55], [-2.14, 0.0, 17.55], [-4.29, 0.0, 19.69], [-2.14, 4.55, 19.69], [-4.29, 3.03, 19.69], [-2.14, 3.03, 21.84], [-4.29, 1.52, 21.84], [-2.14, 0.0, 21.84], [-4.31, 6.05, 23.95], [-2.15, 4.53, 23.93], [-4.3, 3.03, 23.95], [-2.14, 3.0, 26.05], [-4.28, 1.48, 26.04], [-2.14, 6.06, 26.02], [-4.11, 6.05, 28.3], [-2.15, 4.5, 28.03], [-4.27, 2.98, 28.18], [-12.87, 6.03, 6.92], [-10.72, 4.45, 7.02], [-12.87, 3.01, 6.71], [-10.72, 3.03, 8.97], [-0.0, 1.51, 9.01], [-10.72, 0.01, 9.0], [-12.87, 0.0, 11.13], [-10.72, 4.55, 11.13], [-0.0, 3.03, 11.13], [-10.72, 3.03, 13.26], [0.0, 1.52, 13.26], [-10.72, 0.0, 13.26], [0.0, 6.07, 15.4], [-10.72, 4.55, 15.4], [0.0, 3.03, 15.4], [-10.72, 3.03, 17.55], [0.0, 1.52, 17.55], [-10.72, 0.0, 17.55], [0.0, 0.0, 19.69], [-10.72, 4.55, 19.69], [0.0, 3.03, 19.69], [-10.72, 3.03, 21.84], [0.0, 1.52, 21.84], [-10.72, 0.0, 21.84], [-12.85, 6.05, 23.95], [-10.72, 4.56, 23.99], [-12.86, 3.02, 23.95], [-10.73, 3.08, 26.12], [-0.02, 1.48, 26.04], [-10.76, 0.03, 26.19], [-0.17, 6.04, 28.29], [-10.78, 4.63, 28.32], [-0.02, 2.97, 28.17], [-2.14, 1.57, 46.86], [-2.14, 4.6, 47.05], [-2.14, 4.6, 43.82], [-2.15, 1.57, 43.76], [-2.15, 1.56, 40.59], [-2.15, 4.6, 40.59], [-2.15, 4.6, 37.39], [-2.15, 1.56, 37.39], [-2.15, 1.48, 34.18], [-2.15, 4.52, 34.14], [-2.14, 4.28, 30.87], [-2.15, 1.25, 31.05], [-8.58, 1.57, 46.86], [-8.58, 4.6, 47.05], [-8.57, 4.6, 43.82], [-8.58, 1.57, 43.76], [-8.58, 1.56, 40.59], [-8.58, 4.6, 40.59], [-8.58, 4.6, 37.39], [-8.58, 1.56, 37.39], [-8.58, 1.49, 34.26], [-8.58, 4.52, 34.23], [-8.58, 4.37, 31.11], [-8.58, 1.35, 31.14], [-5.36, 4.6, 46.86], [-5.36, 1.57, 47.05], [-5.36, 1.57, 43.82], [-5.36, 4.6, 43.76], [-5.37, 4.6, 40.59], [-5.37, 1.56, 40.59], [-5.37, 1.56, 37.39], [-5.37, 4.6, 37.39], [-5.35, 4.68, 34.2], [-5.37, 1.65, 34.19], [-5.35, 1.91, 31.06], [-5.51, 4.97, 30.83], [-11.79, 4.6, 46.86], [-11.79, 1.57, 47.05], [-11.79, 1.57, 43.82], [-11.8, 4.6, 43.76], [-11.8, 4.6, 40.59], [-11.8, 1.56, 40.59], [-11.8, 1.56, 37.39], [-11.8, 4.6, 37.39], [-11.81, 4.68, 34.2], [-11.79, 1.65, 34.19], [-11.81, 1.91, 31.05], [-11.65, 4.97, 30.83]], "relaxed_positions_A": [[-8.58, 6.03, 6.92], [-6.43, 4.45, 7.02], [-8.58, 3.01, 6.71], [-6.43, 3.03, 8.97], [-8.58, 1.51, 9.01], [-6.43, 0.01, 9.0], [-8.58, 0.0, 11.13], [-6.43, 4.55, 11.13], [-8.58, 3.03, 11.13], [-6.43, 3.03, 13.26], [-8.58, 1.52, 13.26], [-6.43, 0.0, 13.26], [-8.58, 6.07, 15.4], [-6.43, 4.55, 15.4], [-8.58, 3.03, 15.4], [-6.43, 3.03, 17.55], [-8.58, 1.52, 17.55], [-6.43, 0.0, 17.55], [-8.58, 0.0, 19.69], [-6.43, 4.55, 19.69], [-8.58, 3.03, 19.69], [-6.43, 3.03, 21.84], [-8.58, 1.52, 21.84], [-6.43, 0.0, 21.84], [-8.58, 0.01, 24.01], [-6.44, 4.57, 24.0], [-8.58, 3.05, 23.97], [-6.42, 3.09, 26.13], [-8.58, 1.54, 26.1], [-6.42, 0.05, 26.19], [-8.58, 0.24, 28.32], [-6.37, 4.64, 28.32], [-8.58, 3.26, 28.14], [-4.29, 6.03, 6.92], [-2.14, 4.45, 7.02], [-4.29, 3.01, 6.71], [-2.14, 3.03, 8.97], [-4.29, 1.51, 9.01], [-2.15, 0.01, 9.0], [-4.29, 0.0, 11.13], [-2.15, 4.55, 11.13], [-4.29, 3.03, 11.13], [-2.14, 3.03, 13.26], [-4.29, 1.52, 13.26], [-2.14, 0.0, 13.26], [-4.29, 6.07, 15.4], [-2.14, 4.55, 15.4], [-4.29, 3.03, 15.4], [-2.14, 3.03, 17.55], [-4.29, 1.52, 17.55], [-2.14, 0.0, 17.55], [-4.29, 0.0, 19.69], [-2.14, 4.55, 19.69], [-4.29, 3.03, 19.69], [-2.14, 3.03, 21.84], [-4.29, 1.52, 21.84], [-2.14, 0.0, 21.84], [-4.31, 6.05, 23.97], [-2.14, 4.54, 23.94], [-4.3, 3.03, 23.96], [-2.14, 2.99, 26.06], [-4.28, 1.47, 26.08], [-2.14, 6.06, 26.06], [-4.18, 6.04, 28.28], [-2.14, 4.46, 28.03], [-4.28, 2.98, 28.2], [-12.87, 6.03, 6.92], [-10.72, 4.45, 7.02], [-12.87, 3.01, 6.71], [-10.72, 3.03, 8.97], [-0.0, 1.51, 9.01], [-10.72, 0.01, 9.0], [-12.87, 0.0, 11.13], [-10.72, 4.55, 11.13], [-0.0, 3.03, 11.13], [-10.72, 3.03, 13.26], [0.0, 1.52, 13.26], [-10.72, 0.0, 13.26], [0.0, 6.07, 15.4], [-10.72, 4.55, 15.4], [0.0, 3.03, 15.4], [-10.72, 3.03, 17.55], [0.0, 1.52, 17.55], [-10.72, 0.0, 17.55], [0.0, 0.0, 19.69], [-10.72, 4.55, 19.69], [0.0, 3.03, 19.69], [-10.72, 3.03, 21.84], [0.0, 1.52, 21.84], [-10.72, 0.0, 21.84], [-12.85, 6.05, 23.97], [-10.72, 4.57, 24.0], [-12.86, 3.03, 23.96], [-10.73, 3.09, 26.13], [-0.01, 1.47, 26.08], [-10.74, 0.05, 26.19], [-0.11, 6.04, 28.28], [-10.79, 4.64, 28.32], [-0.01, 2.98, 28.2], [-2.14, 1.55, 46.88], [-2.14, 4.58, 47.06], [-2.14, 4.58, 43.83], [-2.14, 1.55, 43.77], [-2.15, 1.55, 40.6], [-2.15, 4.58, 40.6], [-2.15, 4.58, 37.4], [-2.15, 1.55, 37.4], [-2.15, 1.46, 34.16], [-2.15, 4.49, 34.15], [-2.15, 4.22, 30.88], [-2.15, 1.18, 30.98], [-8.57, 1.55, 46.88], [-8.57, 4.58, 47.06], [-8.57, 4.58, 43.83], [-8.58, 1.55, 43.77], [-8.58, 1.55, 40.6], [-8.58, 4.58, 40.6], [-8.58, 4.58, 37.4], [-8.58, 1.55, 37.4], [-8.58, 1.48, 34.28], [-8.58, 4.51, 34.27], [-8.58, 4.35, 31.13], [-8.58, 1.32, 31.2], [-5.36, 4.58, 46.88], [-5.36, 1.55, 47.06], [-5.35, 1.55, 43.83], [-5.36, 4.58, 43.77], [-5.36, 4.58, 40.6], [-5.36, 1.55, 40.6], [-5.36, 1.55, 37.4], [-5.36, 4.58, 37.4], [-5.36, 4.66, 34.2], [-5.35, 1.62, 34.21], [-5.41, 1.87, 31.05], [-5.49, 4.92, 30.89], [-11.79, 4.58, 46.88], [-11.79, 1.55, 47.06], [-11.79, 1.55, 43.83], [-11.79, 4.58, 43.77], [-11.8, 4.58, 40.6], [-11.8, 1.55, 40.6], [-11.8, 1.55, 37.4], [-11.8, 4.58, 37.4], [-11.8, 4.66, 34.2], [-11.81, 1.62, 34.21], [-11.75, 1.87, 31.05], [-11.66, 4.92, 30.89]], "largest_force_eV_per_A": 0.02}, "notes_on_the_results": {"warnings": ["The joined cell has next to no gap in r²SCAN, so the offsets depend on how the states there are filled."]}, "run_times": ["structure search with the learned potential PET-MAD and D3 (147 atoms): 163 s on 16 vCPUs (AMD EPYC).", "r²SCAN+rVV10 potentials and edges of a bulk crystal in our DFT code, 2 runs (2 to 3 atoms): 4 to 5 s each on 16 vCPUs (AMD EPYC).", "HSE06 band edges of a bulk crystal in our DFT code, 2 runs (2 to 3 atoms): 4 to 17 s each on 16 vCPUs (AMD EPYC).", "r²SCAN+rVV10 relaxation of a slab in our DFT code, 3 runs (48 to 147 atoms): 39 to 1,519 s each on 16 vCPUs (AMD EPYC, Intel Xeon).", "r²SCAN+rVV10 single point of a slab in our DFT code, 3 runs (48 to 147 atoms): 33 to 407 s each on 16 vCPUs (AMD EPYC)."]}